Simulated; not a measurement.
{"material": "P2₁/c As₂S₃(010) on P2₁/c XeF₄(10-2)", "family": "junctions of semiconductors and insulators", "design": {"substrate": "XeF4", "film": "As2S3", "fit": 1}, "method": "One abrupt interface between two stoichiometric slabs in vacuum, at 0 K, with the film strained to the substrate. Indices are on the axes of each space group's standard setting. Each crystal was relaxed beforehand in r²SCAN+rVV10 in VASP. The learned potential PET-MAD ranked its faces and endings, and with D3 chose the arrangement, and but for magnetic metals and some other magnets set the film's thinning and inner displacements and each slab's far face, which DFT holds as they are. r²SCAN+rVV10 in our DFT code (PAW, 480 eV, dipole correction) relaxed up to 6 Å on each side of the interface, and the same atoms of each slab alone, for up to three pairs of endings. The values are those of the pair with the highest work of separation less the cost of its two cuts, which is the potential's less what the bare slabs gain in DFT. Band edges are those of the unstrained bulk crystals in HSE06, plus any spin–orbit shift from r²SCAN in VASP, lined up by the atoms' potentials in each slab's middle, and followed to the interface along any field there.", "check_against_measurements": {"summary": "The valence offsets were compared with published measurements on 103 pairs, whatever face was measured, and the conduction offsets on 40, many of them derived from measured gaps. They were 0.91 and 0.93 eV off (root mean square). Half of the valence offsets were within 0.38 eV, but 19 missed by over 1 eV, and the worst by 3.9 eV. Sorted afterwards, those with a face that is said to be made neutral by a partly filled plane, or with a warning of a field, did no better than predicting no change, and those with a gap of over 6 eV were about 1.2 eV off. The work and the dipole are unchecked. About a fifth of the library was added after this comparison: most of its magnets, ordered alloys and semimetals, every crystal of over 24 atoms, and those with Pr, Nd or a noble gas.", "properties": {"valence offset": {"bar": "missed, with a mean error in a change of 0.92 eV, against a bar of 0.35 and 1.76 for predicting no change", "least_change_taken_as_resolved": "0.95 eV"}, "conduction offset": {"bar": "missed, with a mean error in a change of 0.70 eV, against a bar of 0.35 and 1.42 for predicting no change", "least_change_taken_as_resolved": "0.95 eV"}}}, "warnings": ["Nothing tests how far the two crystals would react in time, or whether this interface could be grown. Other faces, endings or oxygen contents can give very different values."], "substrate": {"formula": "XeF4", "space_group": "P2_1/c", "lattice_lengths_A": [4.811, 5.646, 6.76], "face": "(10-2)", "cells_in_the_ending": 1, "outer_planes_before_relaxing": "F₂, F₂ at 1.4 Å, Xe₂ at 1.9 Å, F₂ at 2.3 Å", "on_the_relaxed_bare_face": "each element's outermost atom lies at a depth of 0.0 Å for F and 1.9 Å for Xe", "hse06_gap_eV": 4.65, "r2scan_rvv10_gap_without_spin_orbit_coupling_eV": 3.49, "spin_orbit_coupling_included": true, "bare_ionisation_energy_eV": 9.92, "bare_electron_affinity_eV": 5.28}, "film": {"formula": "As2S3", "space_group": "P2_1/c", "lattice_lengths_A": [4.258, 9.609, 12.206], "face": "(010)", "cells_in_the_ending": 1, "outer_planes_before_relaxing": "S₂, As₂S at 0.9 Å, As₂S at 2.0 Å, S₂ at 2.7 Å", "on_the_relaxed_bare_face": "each element's outermost atom lies at a depth of 0.0 Å for S and 0.7 Å for As", "note": "The lattice lengths are the unstrained crystal's, and the bare levels the strained film's.", "hse06_gap_eV": 2.7, "r2scan_rvv10_gap_without_spin_orbit_coupling_eV": 2.06, "spin_orbit_coupling_included": true, "bare_ionisation_energy_eV": 6.23, "bare_electron_affinity_eV": 3.53}, "fit": "2 cells of As₂S₃(010) on 2 of XeF₄(10-2), with [100] along [201], in 92.4 Å² and 200 atoms; the film is strained by −1.5% and −4.0% in the plane and +1.6% along its normal", "values": {"valence_offset_eV": 3.52, "conduction_offset_eV": 1.58, "work_of_separation_J_per_m2": 0.15, "shortest_distance_across_A": 2.94, "interface_dipole_eV": -0.17, "alignment": "staggered (type II), with the lower conduction edge in XeF₄ and the higher valence edge in As₂S₃"}, "standard_errors": {}, "definitions": {"valence_offset_eV": "The film's valence edge less the substrate's.", "conduction_offset_eV": "The film's conduction edge less the substrate's.", "work_of_separation_J_per_m2": "The energy to part the interface into two relaxed slabs, with the film still strained.", "shortest_distance_across_A": "The shortest distance between an atom of the substrate and one of the film.", "interface_dipole_eV": "How far joining raises the film's levels against the substrate's, from where a common vacuum level puts them."}, "search": ["the learned potential PET-MAD, with D3's dispersion, relaxed 32 placings, and has a work of separation of 0.36 J/m² for this one", "XeF₄ ends, before relaxing and in one cell of its face, in F₂, F₂ at 1.4 Å, Xe₂ at 1.9 Å, F₂ at 2.3 Å", "As₂S₃ ends, before relaxing and in one cell of its face, in S₂, As₂S at 0.9 Å, As₂S at 2.0 Å, S₂ at 2.7 Å"], "other_endings": [], "bonding": "shortest distance across 2.94 Å (As–F, the film's atom first); contacts within 1.17 times their covalent radii and 0.7 Å of both atoms' shortest: none", "structure": {"cell_A": [[0.0, 8.183, 0.0], [-11.293, 0.0, 0.0], [0.0, 0.0, 53.76]], "symbols": "F F F F Xe Xe F F F F F F F F Xe Xe F F F F F F F F Xe Xe F F F F F F F F Xe Xe F F F F F F F F Xe Xe F F F F F F F F Xe Xe F F F F F F F F Xe Xe F F F F F F F F Xe Xe F F F F F F F F Xe Xe F F F F F F F F Xe Xe F F F F F F F F Xe Xe F F F F F F F F Xe Xe F F F F S S As As S S As As S S S S As As S S As As S S S S As As S S As As S S S S As As S S As As S S S S As As S S As As S S S S As As S S As As S S S S As As S S As As S S S S As As S S As As S S", "substrate_atoms": 120, "positions_from_the_learned_potential_A": [[-2.86, 3.12, 6.88], [-0.07, 7.16, 6.86], [-0.77, 4.94, 8.39], [-2.09, 0.88, 8.35], [-2.87, 2.65, 8.78], [-5.67, 6.73, 8.77], [-4.92, 0.34, 9.13], [-3.62, 4.43, 9.19], [-2.75, 6.92, 10.29], [-0.1, 2.8, 10.28], [-2.9, 2.18, 10.7], [-5.59, 6.29, 10.7], [-0.79, 0.58, 11.81], [-2.03, 4.68, 11.8], [-2.84, 6.43, 12.22], [-5.65, 2.34, 12.22], [-4.84, 4.1, 12.61], [-3.65, 0.0, 12.62], [-2.71, 2.45, 13.71], [-0.11, 6.54, 13.71], [-2.94, 5.93, 14.13], [-5.53, 1.84, 14.13], [-0.89, 4.24, 15.11], [-1.93, 0.15, 15.11], [-2.82, 1.84, 15.58], [-5.65, 5.93, 15.58], [-4.75, 7.62, 16.05], [-3.72, 3.53, 16.05], [-2.71, 5.93, 17.03], [-0.11, 1.84, 17.03], [-2.94, 1.23, 17.46], [-5.53, 5.32, 17.46], [-0.89, 7.72, 18.44], [-1.93, 3.62, 18.44], [-2.82, 5.32, 18.91], [-5.65, 1.23, 18.91], [-4.75, 2.92, 19.38], [-3.72, 7.01, 19.38], [-2.71, 1.22, 20.35], [-0.11, 5.31, 20.35], [-2.94, 4.71, 20.78], [-5.53, 0.62, 20.78], [-0.85, 3.05, 21.87], [-1.93, 7.14, 21.8], [-2.83, 0.65, 22.25], [-5.63, 4.79, 22.26], [-4.79, 6.53, 22.69], [-3.74, 2.35, 22.73], [-2.76, 4.88, 23.72], [-0.11, 0.54, 23.83], [-2.91, 0.05, 24.16], [-5.49, 4.32, 24.2], [-0.92, 6.64, 25.59], [-1.76, 2.54, 24.8], [-2.65, 4.14, 25.53], [-5.54, 0.12, 25.71], [-4.46, 1.76, 26.08], [-3.58, 5.72, 26.31], [-2.36, 3.31, 27.36], [-5.29, 7.78, 27.62], [-8.5, 3.12, 6.88], [-5.72, 7.16, 6.86], [-6.42, 4.94, 8.39], [-7.74, 0.88, 8.35], [-8.51, 2.65, 8.78], [-0.02, 6.73, 8.77], [-10.57, 0.34, 9.13], [-9.26, 4.43, 9.19], [-8.39, 6.92, 10.29], [-5.75, 2.8, 10.28], [-8.54, 2.18, 10.7], [-11.23, 6.29, 10.7], [-6.44, 0.58, 11.81], [-7.67, 4.68, 11.8], [-8.49, 6.43, 12.22], [-0.0, 2.34, 12.22], [-10.49, 4.1, 12.61], [-9.3, 0.0, 12.62], [-8.36, 2.45, 13.71], [-5.76, 6.54, 13.71], [-8.58, 5.93, 14.13], [-11.18, 1.84, 14.13], [-6.54, 4.24, 15.11], [-7.58, 0.15, 15.11], [-8.47, 1.84, 15.58], [0.0, 5.93, 15.58], [-10.4, 7.62, 16.05], [-9.36, 3.53, 16.05], [-8.36, 5.93, 17.03], [-5.76, 1.84, 17.03], [-8.58, 1.23, 17.46], [-11.18, 5.32, 17.46], [-6.54, 7.72, 18.44], [-7.58, 3.62, 18.44], [-8.47, 5.32, 18.91], [0.0, 1.23, 18.91], [-10.4, 2.92, 19.38], [-9.36, 7.01, 19.38], [-8.36, 1.22, 20.35], [-5.76, 5.31, 20.35], [-8.58, 4.71, 20.78], [-11.18, 0.62, 20.78], [-6.48, 3.05, 21.87], [-7.6, 7.15, 21.83], [-8.48, 0.68, 22.26], [-11.28, 4.79, 22.24], [-10.41, 6.51, 22.65], [-9.36, 2.39, 22.78], [-8.33, 4.93, 23.72], [-5.77, 0.65, 23.83], [-8.6, 0.12, 24.18], [-11.14, 4.35, 24.2], [-6.61, 6.65, 25.48], [-7.43, 2.56, 25.02], [-8.45, 4.17, 25.52], [-0.05, 0.22, 25.76], [-10.47, 1.99, 25.99], [-9.5, 5.74, 26.18], [-8.58, 3.37, 27.37], [-11.26, 0.0, 27.82], [-11.23, 5.45, 46.9], [-4.86, 5.46, 46.79], [-9.62, 6.91, 46.22], [-6.46, 6.93, 46.1], [-2.41, 7.63, 45.86], [-8.06, 5.59, 45.16], [-0.81, 0.79, 44.9], [-3.95, 0.77, 44.81], [-10.51, 7.5, 44.24], [-5.57, 7.5, 44.1], [-2.09, 7.21, 42.06], [-8.36, 7.21, 41.84], [-3.69, 5.76, 41.3], [-6.79, 5.75, 41.13], [-10.84, 0.92, 41.04], [-5.19, 7.06, 40.17], [-1.14, 7.79, 40.07], [-9.34, 7.8, 39.9], [-2.71, 1.07, 39.36], [-7.74, 1.08, 39.14], [-11.2, 5.24, 37.17], [-4.93, 5.26, 36.96], [-9.6, 6.7, 36.41], [-6.5, 6.73, 36.26], [-2.45, 7.45, 36.15], [-8.09, 5.4, 35.28], [-0.85, 0.59, 35.17], [-3.96, 0.57, 35.02], [-10.57, 7.31, 34.47], [-5.56, 7.3, 34.25], [-2.04, 7.06, 32.25], [-8.44, 7.04, 32.06], [-3.66, 5.59, 31.58], [-6.83, 5.55, 31.48], [-10.86, 0.74, 31.08], [-5.21, 6.9, 30.56], [-1.17, 7.57, 30.19], [-9.29, 7.59, 30.04], [-2.78, 0.85, 29.51], [-7.67, 0.89, 29.4], [-11.23, 1.35, 46.9], [-4.86, 1.37, 46.79], [-9.62, 2.82, 46.22], [-6.46, 2.83, 46.1], [-2.41, 3.54, 45.86], [-8.06, 1.5, 45.16], [-0.81, 4.88, 44.9], [-3.95, 4.86, 44.81], [-10.51, 3.41, 44.24], [-5.57, 3.41, 44.1], [-2.09, 3.12, 42.06], [-8.36, 3.12, 41.84], [-3.69, 1.67, 41.3], [-6.79, 1.65, 41.13], [-10.84, 5.01, 41.04], [-5.19, 2.97, 40.17], [-1.14, 3.69, 40.07], [-9.34, 3.71, 39.9], [-2.71, 5.16, 39.36], [-7.74, 5.17, 39.14], [-11.2, 1.15, 37.17], [-4.93, 1.17, 36.96], [-9.6, 2.61, 36.41], [-6.5, 2.64, 36.26], [-2.45, 3.36, 36.15], [-8.09, 1.31, 35.28], [-0.85, 4.68, 35.17], [-3.96, 4.66, 35.02], [-10.57, 3.21, 34.47], [-5.56, 3.2, 34.25], [-2.03, 2.92, 32.17], [-8.43, 2.94, 32.05], [-3.66, 1.45, 31.48], [-6.83, 1.44, 31.42], [-10.87, 4.84, 31.05], [-5.21, 2.78, 30.48], [-1.2, 3.51, 30.13], [-9.26, 3.51, 30.03], [-2.84, 5.0, 29.58], [-7.61, 4.99, 29.46]], "relaxed_positions_A": [[-2.86, 3.12, 6.88], [-0.07, 7.16, 6.86], [-0.77, 4.94, 8.39], [-2.09, 0.88, 8.35], [-2.87, 2.65, 8.78], [-5.67, 6.73, 8.77], [-4.92, 0.34, 9.13], [-3.62, 4.43, 9.19], [-2.75, 6.92, 10.29], [-0.1, 2.8, 10.28], [-2.9, 2.18, 10.7], [-5.59, 6.29, 10.7], [-0.79, 0.58, 11.81], [-2.03, 4.68, 11.8], [-2.84, 6.43, 12.22], [-5.65, 2.34, 12.22], [-4.84, 4.1, 12.61], [-3.65, 0.0, 12.62], [-2.71, 2.45, 13.71], [-0.11, 6.54, 13.71], [-2.94, 5.93, 14.13], [-5.53, 1.84, 14.13], [-0.89, 4.24, 15.11], [-1.93, 0.15, 15.11], [-2.82, 1.84, 15.58], [-5.65, 5.93, 15.58], [-4.75, 7.62, 16.05], [-3.72, 3.53, 16.05], [-2.71, 5.93, 17.03], [-0.11, 1.84, 17.03], [-2.94, 1.23, 17.46], [-5.53, 5.32, 17.46], [-0.89, 7.72, 18.44], [-1.93, 3.62, 18.44], [-2.82, 5.32, 18.91], [-5.65, 1.23, 18.91], [-4.75, 2.92, 19.38], [-3.72, 7.01, 19.38], [-2.71, 1.22, 20.35], [-0.11, 5.31, 20.35], [-2.94, 4.71, 20.78], [-5.53, 0.62, 20.78], [-0.89, 3.04, 21.76], [-1.93, 7.13, 21.73], [-2.83, 0.61, 22.22], [-5.64, 4.72, 22.23], [-4.77, 6.41, 22.68], [-3.75, 2.28, 22.68], [-2.75, 4.8, 23.7], [-0.1, 0.54, 23.74], [-2.93, -0.03, 24.08], [-5.49, 4.15, 24.1], [-0.84, 6.48, 25.24], [-1.89, 2.4, 24.77], [-2.71, 4.02, 25.51], [-5.59, -0.03, 25.66], [-4.66, 1.64, 26.1], [-3.57, 5.63, 26.23], [-2.56, 3.16, 27.26], [-5.41, 7.54, 27.5], [-8.5, 3.12, 6.88], [-5.72, 7.16, 6.86], [-6.42, 4.94, 8.39], [-7.74, 0.88, 8.35], [-8.51, 2.65, 8.78], [-0.02, 6.73, 8.77], [-10.57, 0.34, 9.13], [-9.26, 4.43, 9.19], [-8.39, 6.92, 10.29], [-5.75, 2.8, 10.28], [-8.54, 2.18, 10.7], [-11.23, 6.29, 10.7], [-6.44, 0.58, 11.81], [-7.67, 4.68, 11.8], [-8.49, 6.43, 12.22], [-0.0, 2.34, 12.22], [-10.49, 4.1, 12.61], [-9.3, 0.0, 12.62], [-8.36, 2.45, 13.71], [-5.76, 6.54, 13.71], [-8.58, 5.93, 14.13], [-11.18, 1.84, 14.13], [-6.54, 4.24, 15.11], [-7.58, 0.15, 15.11], [-8.47, 1.84, 15.58], [0.0, 5.93, 15.58], [-10.4, 7.62, 16.05], [-9.36, 3.53, 16.05], [-8.36, 5.93, 17.03], [-5.76, 1.84, 17.03], [-8.58, 1.23, 17.46], [-11.18, 5.32, 17.46], [-6.54, 7.72, 18.44], [-7.58, 3.62, 18.44], [-8.47, 5.32, 18.91], [0.0, 1.23, 18.91], [-10.4, 2.92, 19.38], [-9.36, 7.01, 19.38], [-8.36, 1.22, 20.35], [-5.76, 5.31, 20.35], [-8.58, 4.71, 20.78], [-11.18, 0.62, 20.78], [-6.53, 3.03, 21.77], [-7.58, 7.13, 21.75], [-8.47, 0.62, 22.23], [-11.29, 4.73, 22.22], [-10.4, 6.41, 22.67], [-9.36, 2.31, 22.7], [-8.33, 4.81, 23.7], [-5.76, 0.58, 23.78], [-8.61, 0.01, 24.09], [-11.14, 4.18, 24.1], [-6.52, 6.47, 25.22], [-7.54, 2.41, 24.93], [-8.44, 4.05, 25.52], [-0.07, 0.07, 25.65], [-10.59, 1.82, 26.07], [-9.36, 5.66, 26.19], [-8.55, 3.23, 27.28], [-11.34, -0.39, 27.57], [-11.26, 5.45, 46.93], [-4.89, 5.46, 46.81], [-9.65, 6.91, 46.25], [-6.49, 6.92, 46.12], [-2.44, 7.63, 45.88], [-8.08, 5.59, 45.18], [-0.84, 0.79, 44.92], [-3.97, 0.77, 44.84], [-10.54, 7.5, 44.27], [-5.6, 7.5, 44.12], [-2.12, 7.21, 42.09], [-8.38, 7.21, 41.87], [-3.71, 5.76, 41.33], [-6.82, 5.74, 41.16], [-10.86, 0.92, 41.06], [-5.22, 7.06, 40.19], [-1.17, 7.78, 40.09], [-9.36, 7.8, 39.93], [-2.74, 1.07, 39.39], [-7.77, 1.08, 39.17], [-11.23, 5.24, 37.2], [-4.95, 5.26, 36.98], [-9.63, 6.7, 36.44], [-6.52, 6.73, 36.28], [-2.47, 7.45, 36.18], [-8.11, 5.4, 35.31], [-0.88, 0.58, 35.2], [-3.99, 0.56, 35.04], [-10.59, 7.3, 34.5], [-5.58, 7.29, 34.28], [-2.06, 7.14, 32.3], [-8.39, 7.15, 32.11], [-3.68, 5.69, 31.58], [-6.8, 5.66, 31.48], [-10.85, 0.85, 31.22], [-5.21, 6.98, 30.5], [-1.15, 7.69, 30.3], [-9.29, 7.72, 30.14], [-2.74, 0.94, 29.54], [-7.7, 0.99, 29.42], [-11.26, 1.35, 46.93], [-4.89, 1.37, 46.81], [-9.65, 2.82, 46.25], [-6.49, 2.83, 46.12], [-2.44, 3.54, 45.88], [-8.08, 1.5, 45.18], [-0.84, 4.88, 44.92], [-3.97, 4.86, 44.84], [-10.54, 3.4, 44.27], [-5.6, 3.41, 44.12], [-2.12, 3.12, 42.09], [-8.38, 3.11, 41.87], [-3.71, 1.67, 41.33], [-6.82, 1.65, 41.16], [-10.86, 5.01, 41.06], [-5.22, 2.97, 40.19], [-1.17, 3.69, 40.09], [-9.36, 3.71, 39.93], [-2.74, 5.16, 39.39], [-7.77, 5.17, 39.17], [-11.23, 1.15, 37.2], [-4.95, 1.17, 36.98], [-9.63, 2.61, 36.44], [-6.52, 2.63, 36.28], [-2.47, 3.36, 36.18], [-8.11, 1.31, 35.31], [-0.88, 4.68, 35.2], [-3.99, 4.66, 35.04], [-10.59, 3.21, 34.5], [-5.58, 3.2, 34.28], [-2.05, 3.0, 32.24], [-8.38, 3.03, 32.1], [-3.68, 1.58, 31.49], [-6.79, 1.56, 31.42], [-10.85, 4.94, 31.25], [-5.21, 2.89, 30.42], [-1.15, 3.63, 30.26], [-9.29, 3.64, 30.14], [-2.76, 5.1, 29.6], [-7.66, 5.1, 29.47]], "largest_force_eV_per_A": 0.107}, "run_times": ["structure search with the learned potential PET-MAD and D3 (200 atoms): 672 s on 16 vCPUs (AMD EPYC).", "r²SCAN+rVV10 potentials and edges of a bulk crystal in our DFT code, 2 runs (10 to 20 atoms): 8 to 11 s each on 16 vCPUs (AMD EPYC).", "HSE06 band edges of a bulk crystal in our DFT code, 2 runs (10 to 20 atoms): 10 to 20 s each on 16 vCPUs (AMD EPYC).", "r²SCAN+rVV10 relaxation of a slab in our DFT code, 3 runs (80 to 200 atoms): 53 to 1,628 s each on 16 vCPUs (AMD EPYC, Intel Xeon).", "r²SCAN+rVV10 single point of a slab in our DFT code, 3 runs (80 to 200 atoms): 52 to 527 s each on 16 vCPUs (AMD EPYC, Intel Xeon)."]}